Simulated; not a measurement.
{"material": "Pm-3m ZrRu(100) on Cmcm La₃TaO₇(110)", "family": "metals on semiconductors and insulators", "design": {"substrate": "La3TaO7", "film": "ZrRu", "fit": 1}, "method": "One abrupt interface between two stoichiometric slabs in vacuum, at 0 K, with the film strained to the substrate. Indices are on the axes of each space group's standard setting. Each crystal was relaxed beforehand in r²SCAN+rVV10 in VASP. The learned potential PET-MAD ranked its faces and endings, and with D3 chose the arrangement, and but for magnetic metals and some other magnets set the film's thinning and inner displacements and each slab's far face, which DFT holds as they are. r²SCAN+rVV10 in our DFT code (PAW, 480 eV, dipole correction) relaxed up to 6 Å on each side of the interface, and the same atoms of each slab alone, for up to three pairs of endings. The values are those of the pair with the highest work of separation less the cost of its two cuts, which is the potential's less what the bare slabs gain in DFT. Band edges are those of the unstrained bulk crystals in HSE06, plus any spin–orbit shift from r²SCAN in VASP, lined up by the atoms' potentials in each slab's middle, and followed to the interface along any field there.", "check_against_measurements": {"summary": "The barriers were compared with published measurements on 249 pairs, whatever face was measured and with a pair's two barriers related by its measured gap, and were 0.45 eV off for electrons and 0.53 for holes (root mean square), with the largest misses on wide gaps. Their differences between two substrates under one metal beat predicting none, though for electrons only narrowly without the gaps of over 5 eV, but those between two metals on one substrate didn't: they were 0.44 eV off against 0.38, though 70% of those measured at 0.2 eV or more had the right sign. The works were compared with those of 62 pairs, mostly from liquid drops on ceramics or glass and then raised by 28% (the median by which the solid metals' calculated surface energies exceed their liquids' measured surface tensions), and were 0.76 J/m² too high on average, most of all on nitrides, SiC and diamond, and their differences were worse than predicting none (1.04 against 0.54 J/m²). The dipole is unchecked. Where two metals' barriers were calculated to differ by 0.65 eV or more, the measured difference was typically a third of that, so a ranking of metals is the calculation's, and may not hold in real contacts. The 25 electron barriers that were calculated at 0.6 eV or less, with 1.5 eV or more for holes, were 0.5 eV too low on average. About a fifth of the library was added after this comparison: most of its magnets, ordered alloys and semimetals, every crystal of over 24 atoms, and those with Pr, Nd or a noble gas. Eleven electron barriers with those metals, seven of them Cr's, were then 0.77 eV off, or 0.43 without Cr on BN, which was 2.2 eV too low. Three more were stopped unfinished.", "properties": {"electron barrier": {"bar": "missed, with an error in a change of substrate of 0.63 eV, against a bar of 0.40 and 1.31 for predicting no change", "least_change_taken_as_resolved": "0.65 eV"}, "hole barrier": {"bar": "missed, with an error in a change of substrate of 0.80 eV, against a bar of 0.40 and 1.71 for predicting no change", "least_change_taken_as_resolved": "0.8 eV"}}, "failed": {"a barrier's change between two metals on one substrate": "an error of 0.44 eV, against a bar of 0.40 and 0.38 for predicting no change", "work of separation": "an error in a change of 1.04 J/m², against a bar of 0.45 and 0.54 for predicting no change"}}, "known_limit": "Against measurements of liquid metals on crystals with a gap, this method's works of separation did worse than predicting no change. They are those of ideal, clean faces, and can be many times the measured ones, above all on diamond, SiC and nitrides.", "warnings": ["Nothing tests how far the two crystals would react in time, or whether this interface could be grown. Other faces, endings or oxygen contents can give very different values."], "caution": "Some of these results are doubtful; see the notes after them.", "substrate": {"formula": "La3TaO7", "space_group": "Cmcm", "lattice_lengths_A": [11.17, 7.529, 7.749], "face": "(110)", "cells_in_the_ending": 1, "outer_planes_before_relaxing": "La, LaO at 0.6 Å, O₃ at 1.1 Å, LaO₃ at 2.8 Å (the cut goes through a plane of La₂, and leaves it partly filled, with La)", "on_the_relaxed_bare_face": "each element's outermost atom lies at a depth of 0.0 Å for La, 0.2 Å for O and 2.7 Å for Ta", "hse06_gap_eV": 4.93, "r2scan_rvv10_gap_without_spin_orbit_coupling_eV": 3.94, "spin_orbit_coupling_included": true, "bare_ionisation_energy_eV": 4.28, "bare_electron_affinity_eV": -0.65}, "film": {"formula": "ZrRu", "space_group": "Pm-3m", "lattice_lengths_A": [3.254, 3.254, 3.254], "face": "(100)", "cells_in_the_ending": 1, "outer_planes_before_relaxing": "Ru, Zr at 1.6 Å", "on_the_relaxed_bare_face": "each element's outermost atom lies at a depth of 0.0 Å for Ru and 1.3 Å for Zr", "note": "The lattice lengths are the unstrained crystal's, and the bare levels the strained film's.", "bare_work_function_eV": 4.04}, "fit": "10 cells of ZrRu(100) on 2 of La₃TaO₇(110), with [010] along [1-10], in 104.4 Å² and 212 atoms; the film is strained by +3.5% and −4.8% in the plane and +0.0% along its normal", "values": {"electron_barrier_eV": 1.91, "hole_barrier_eV": 3.01, "work_of_separation_J_per_m2": 1.65, "shortest_distance_across_A": 2.0, "interface_dipole_eV": 2.77}, "standard_errors": {}, "definitions": {"electron_barrier_eV": "The substrate's conduction edge less the Fermi level.", "hole_barrier_eV": "The Fermi level less the substrate's valence edge.", "work_of_separation_J_per_m2": "The energy to part the interface into two relaxed slabs, with the film still strained.", "shortest_distance_across_A": "The shortest distance between an atom of the substrate and one of the film.", "interface_dipole_eV": "How far joining raises the film's levels against the substrate's, from where a common vacuum level puts them."}, "search": ["the learned potential PET-MAD, with D3's dispersion, relaxed 48 placings of 6 pairs of endings, and has a work of separation of 1.75 J/m² for this one", "La₃TaO₇ ends, before relaxing and in one cell of its face, in La, LaO at 0.6 Å, O₃ at 1.1 Å, LaO₃ at 2.8 Å (the cut goes through a plane of La₂, and leaves it partly filled, with La)", "ZrRu ends, before relaxing and in one cell of its face, in Ru, Zr at 1.6 Å"], "other_endings": ["in the same DFT with ZrRu ending in Zr, Ru at 1.6 Å, which ranks 0.17 J/m² behind: electron barrier 0.65 eV, hole barrier 4.28 eV, dipole +4.20 eV and work of separation 1.46 J/m², with a bare work function of 4.20 eV for ZrRu and Zr–O nearest across (its joined cell's furthest atom, of La, moved 2.17 Å; less sure, for a field in a slab, a rearranged joined cell, a rearranged bare slab, the start of a reaction or of mixing and an unsettled relaxation)", "in the same DFT with La₃TaO₇ ending in O, La at 0.7 Å, La at 1.1 Å, O₃ at 1.8 Å (the cut goes through a plane of La₂, and leaves it partly filled, with La) and ZrRu ending in Zr, Ru at 1.6 Å, which ranks 0.20 J/m² behind: electron barrier 1.78 eV, hole barrier 3.14 eV, dipole +1.67 eV and work of separation 1.33 J/m², with a bare ionisation energy of 5.67 eV for La₃TaO₇, a bare work function of 4.20 eV for ZrRu and Zr–O nearest across (its joined cell's furthest atom, of O, moved 0.81 Å)"], "bonding": "shortest distance across 2.00 Å (Ru–O, the film's atom first); contacts within 1.17 times their covalent radii and 0.7 Å of both atoms' shortest: Ru–O 5.7 per nm² at 2.00–2.45 Å, Ru–La 7.7 per nm² at 2.95–3.27 Å, Zr–La 3.8 per nm² at 3.37–3.52 Å", "structure": {"cell_A": [[6.735, 0.0, 0.0], [0.0, 15.498, 0.0], [0.0, 0.0, 44.8]], "symbols": "La La O O O O O O O La Ta Ta La O O O O O O O La La La La O O O O O O O La Ta Ta La O O O O O O O La La La La O O O O O O O La Ta Ta La O O O O O O O La La La La O O O O O O O La Ta Ta La O O O O O O O La La La La O O O O O O O La Ta Ta La O O O O O O O La La La La O O O O O O O La Ta Ta La O O O O O O O La La Zr Ru Zr Ru Zr Ru Zr Ru Zr Ru Zr Ru Zr Ru Zr Ru Zr Ru Zr Ru Zr Ru Zr Ru Zr Ru Zr Ru Zr Ru Zr Ru Zr Ru Zr Ru Zr Ru Zr Ru Zr Ru Zr Ru Zr Ru Zr Ru Zr Ru Zr Ru Zr Ru Zr Ru Zr Ru Zr Ru Zr Ru Zr Ru Zr Ru Zr Ru Zr Ru Zr Ru Zr Ru Zr Ru Zr Ru Zr Ru", "substrate_atoms": 132, "positions_from_the_learned_potential_A": [[0.93, 15.21, 6.99], [4.2, 2.22, 7.53], [6.37, 5.9, 7.28], [6.35, 1.55, 7.48], [2.89, 4.07, 7.86], [3.19, 7.87, 7.79], [2.5, 1.98, 9.53], [0.91, 4.2, 9.99], [1.02, 7.4, 9.41], [5.82, 5.72, 9.47], [2.96, 0.05, 9.79], [2.78, 3.96, 9.76], [6.72, 1.91, 9.87], [4.82, 3.41, 9.59], [4.86, 0.31, 10.06], [3.28, 5.85, 10.09], [2.89, 3.67, 11.77], [2.61, 0.25, 11.71], [6.1, 5.85, 11.86], [6.36, 1.94, 12.21], [1.69, 5.81, 12.41], [5.05, 0.0, 12.86], [5.05, 3.87, 12.86], [1.68, 1.94, 13.32], [3.74, 5.81, 13.51], [3.96, 1.94, 13.83], [0.8, 4.14, 14.05], [0.8, 7.48, 14.05], [0.15, 1.94, 15.58], [5.22, 4.14, 15.6], [5.22, 7.48, 15.6], [3.37, 5.81, 15.82], [0.42, 0.0, 15.98], [0.42, 3.87, 15.98], [4.22, 1.94, 16.15], [2.36, 3.61, 16.36], [2.36, 0.27, 16.36], [0.7, 5.81, 16.39], [0.05, 3.61, 17.92], [0.05, 0.27, 17.92], [3.62, 5.81, 18.14], [3.84, 1.94, 18.45], [5.9, 5.81, 18.65], [2.53, 0.0, 19.11], [2.53, 3.87, 19.11], [5.89, 1.94, 19.56], [1.13, 5.82, 19.93], [1.53, 1.94, 20.1], [4.87, 4.14, 20.09], [4.64, 7.61, 20.37], [4.3, 1.95, 21.69], [2.74, 4.2, 21.82], [2.74, 7.26, 22.51], [0.84, 5.71, 22.22], [4.83, 0.03, 22.06], [4.68, 3.93, 22.0], [1.95, 1.92, 22.41], [6.54, 3.39, 22.16], [6.68, 0.47, 22.04], [5.09, 5.76, 22.43], [4.42, 3.64, 24.03], [4.74, 0.42, 24.04], [1.29, 4.19, 24.46], [1.51, 0.8, 24.56], [3.26, 5.62, 24.5], [6.3, 2.26, 24.5], [0.93, 7.46, 6.99], [4.2, 9.97, 7.53], [6.37, 13.65, 7.28], [6.35, 9.3, 7.48], [2.89, 11.82, 7.86], [3.19, 0.12, 7.79], [2.5, 9.73, 9.53], [0.91, 11.95, 9.99], [1.02, 15.15, 9.41], [5.82, 13.47, 9.47], [2.96, 7.8, 9.79], [2.78, 11.71, 9.76], [6.72, 9.66, 9.87], [4.82, 11.16, 9.59], [4.86, 8.06, 10.06], [3.28, 13.6, 10.09], [2.89, 11.42, 11.77], [2.61, 8.0, 11.71], [6.1, 13.6, 11.86], [6.36, 9.69, 12.21], [1.69, 13.56, 12.41], [5.05, 7.75, 12.86], [5.05, 11.62, 12.86], [1.68, 9.69, 13.32], [3.74, 13.56, 13.51], [3.96, 9.69, 13.83], [0.8, 11.89, 14.05], [0.8, 15.23, 14.05], [0.15, 9.69, 15.58], [5.22, 11.89, 15.6], [5.22, 15.23, 15.6], [3.37, 13.56, 15.82], [0.42, 7.75, 15.98], [0.42, 11.62, 15.98], [4.22, 9.69, 16.15], [2.36, 11.36, 16.36], [2.36, 8.02, 16.36], [0.7, 13.56, 16.39], [0.05, 11.36, 17.92], [0.05, 8.02, 17.92], [3.62, 13.56, 18.14], [3.84, 9.69, 18.45], [5.9, 13.56, 18.65], [2.53, 7.75, 19.11], [2.53, 11.62, 19.11], [5.89, 9.69, 19.56], [1.17, 13.59, 19.84], [1.47, 9.62, 20.1], [4.84, 11.81, 20.15], [4.78, 15.32, 20.1], [4.26, 9.72, 22.22], [2.62, 11.83, 21.68], [2.83, 15.11, 22.15], [0.9, 13.51, 22.13], [4.72, 7.8, 22.41], [4.5, 11.74, 22.11], [1.71, 9.56, 22.51], [6.44, 11.25, 22.37], [6.62, 8.01, 22.2], [5.21, 13.63, 22.16], [4.19, 12.11, 23.98], [4.73, 7.63, 24.36], [1.04, 13.08, 24.53], [1.31, 9.73, 24.73], [3.03, 14.37, 24.62], [6.29, 11.26, 24.79], [2.98, 5.41, 37.81], [4.67, 3.86, 36.25], [2.99, 5.41, 34.57], [4.67, 3.86, 32.95], [2.99, 5.4, 31.27], [4.67, 3.86, 29.67], [2.98, 5.42, 27.96], [4.64, 3.83, 26.51], [2.98, 2.31, 37.81], [4.67, 0.76, 36.25], [2.99, 2.31, 34.57], [4.67, 0.76, 32.95], [2.98, 2.31, 31.26], [4.66, 0.76, 29.71], [2.97, 2.31, 27.93], [4.65, 0.7, 26.57], [2.98, 14.71, 37.81], [4.67, 13.15, 36.25], [2.99, 14.71, 34.57], [4.67, 13.15, 32.95], [2.98, 14.71, 31.31], [4.66, 13.16, 29.77], [2.97, 14.7, 28.06], [4.65, 13.08, 26.74], [2.98, 11.61, 37.81], [4.67, 10.05, 36.25], [2.99, 11.61, 34.57], [4.67, 10.06, 32.95], [2.98, 11.61, 31.32], [4.66, 10.05, 29.79], [2.94, 11.6, 28.06], [4.61, 10.03, 26.8], [2.98, 8.51, 37.81], [4.67, 6.95, 36.25], [2.99, 8.51, 34.57], [4.67, 6.96, 32.95], [2.99, 8.5, 31.32], [4.68, 6.94, 29.71], [3.0, 8.48, 28.06], [4.73, 7.12, 26.49], [6.35, 5.41, 37.81], [1.3, 3.86, 36.25], [6.35, 5.41, 34.57], [1.3, 3.86, 32.95], [6.35, 5.4, 31.25], [1.29, 3.85, 29.69], [6.35, 5.41, 27.87], [1.31, 3.94, 26.51], [6.35, 2.31, 37.81], [1.3, 0.76, 36.25], [6.35, 2.31, 34.57], [1.3, 0.76, 32.95], [6.35, 2.31, 31.28], [1.29, 0.76, 29.72], [6.36, 2.32, 27.98], [1.36, 0.76, 26.6], [6.35, 14.71, 37.81], [1.3, 13.15, 36.25], [6.35, 14.71, 34.57], [1.3, 13.15, 32.95], [6.35, 14.71, 31.29], [1.29, 13.16, 29.76], [6.35, 14.72, 27.97], [1.21, 13.12, 26.66], [6.35, 11.61, 37.81], [1.3, 10.05, 36.25], [6.35, 11.61, 34.57], [1.3, 10.06, 32.95], [6.35, 11.61, 31.34], [1.31, 10.04, 29.79], [6.35, 11.59, 28.14], [1.37, 9.96, 26.7], [6.35, 8.51, 37.81], [1.3, 6.95, 36.25], [6.35, 8.51, 34.57], [1.3, 6.96, 32.95], [6.35, 8.5, 31.31], [1.3, 6.94, 29.73], [6.38, 8.5, 28.03], [1.31, 7.02, 26.67]], "relaxed_positions_A": [[0.93, 15.21, 6.99], [4.2, 2.22, 7.53], [6.37, 5.9, 7.28], [6.35, 1.55, 7.48], [2.89, 4.07, 7.86], [3.19, 7.87, 7.79], [2.5, 1.98, 9.53], [0.91, 4.2, 9.99], [1.02, 7.4, 9.41], [5.82, 5.72, 9.47], [2.96, 0.05, 9.79], [2.78, 3.96, 9.76], [6.72, 1.91, 9.87], [4.82, 3.41, 9.59], [4.86, 0.31, 10.06], [3.28, 5.85, 10.09], [2.89, 3.67, 11.77], [2.61, 0.25, 11.71], [6.1, 5.85, 11.86], [6.36, 1.94, 12.21], [1.69, 5.81, 12.41], [5.05, 0.0, 12.86], [5.05, 3.87, 12.86], [1.68, 1.94, 13.32], [3.74, 5.81, 13.51], [3.96, 1.94, 13.83], [0.8, 4.14, 14.05], [0.8, 7.48, 14.05], [0.15, 1.94, 15.58], [5.22, 4.14, 15.6], [5.22, 7.48, 15.6], [3.37, 5.81, 15.82], [0.42, 0.0, 15.98], [0.42, 3.87, 15.98], [4.22, 1.94, 16.15], [2.36, 3.61, 16.36], [2.36, 0.27, 16.36], [0.7, 5.81, 16.39], [0.05, 3.61, 17.92], [0.05, 0.27, 17.92], [3.62, 5.81, 18.14], [3.84, 1.94, 18.45], [5.9, 5.81, 18.65], [2.53, 0.0, 19.11], [2.53, 3.87, 19.11], [5.89, 1.94, 19.56], [1.13, 5.81, 19.94], [1.54, 1.94, 20.11], [4.85, 4.14, 20.1], [4.67, 7.61, 20.38], [4.3, 1.96, 21.74], [2.75, 4.21, 21.88], [2.73, 7.28, 22.48], [0.83, 5.72, 22.21], [4.82, 0.01, 22.07], [4.68, 3.93, 22.01], [1.95, 1.93, 22.43], [6.55, 3.4, 22.14], [6.67, 0.47, 22.08], [5.09, 5.77, 22.42], [4.46, 3.68, 24.08], [4.72, 0.41, 24.07], [1.28, 4.14, 24.47], [1.52, 0.78, 24.58], [3.23, 5.6, 24.46], [6.29, 2.21, 24.46], [0.93, 7.46, 6.99], [4.2, 9.97, 7.53], [6.37, 13.65, 7.28], [6.35, 9.3, 7.48], [2.89, 11.82, 7.86], [3.19, 0.12, 7.79], [2.5, 9.73, 9.53], [0.91, 11.95, 9.99], [1.02, 15.15, 9.41], [5.82, 13.47, 9.47], [2.96, 7.8, 9.79], [2.78, 11.71, 9.76], [6.72, 9.66, 9.87], [4.82, 11.16, 9.59], [4.86, 8.06, 10.06], [3.28, 13.6, 10.09], [2.89, 11.42, 11.77], [2.61, 8.0, 11.71], [6.1, 13.6, 11.86], [6.36, 9.69, 12.21], [1.69, 13.56, 12.41], [5.05, 7.75, 12.86], [5.05, 11.62, 12.86], [1.68, 9.69, 13.32], [3.74, 13.56, 13.51], [3.96, 9.69, 13.83], [0.8, 11.89, 14.05], [0.8, 15.23, 14.05], [0.15, 9.69, 15.58], [5.22, 11.89, 15.6], [5.22, 15.23, 15.6], [3.37, 13.56, 15.82], [0.42, 7.75, 15.98], [0.42, 11.62, 15.98], [4.22, 9.69, 16.15], [2.36, 11.36, 16.36], [2.36, 8.02, 16.36], [0.7, 13.56, 16.39], [0.05, 11.36, 17.92], [0.05, 8.02, 17.92], [3.62, 13.56, 18.14], [3.84, 9.69, 18.45], [5.9, 13.56, 18.65], [2.53, 7.75, 19.11], [2.53, 11.62, 19.11], [5.89, 9.69, 19.56], [1.17, 13.59, 19.84], [1.47, 9.62, 20.11], [4.84, 11.82, 20.15], [4.79, 15.33, 20.11], [4.25, 9.71, 22.23], [2.61, 11.84, 21.69], [2.83, 15.12, 22.15], [0.89, 13.52, 22.14], [4.72, 7.79, 22.41], [4.5, 11.73, 22.11], [1.7, 9.56, 22.52], [6.45, 11.24, 22.38], [6.61, 8.01, 22.25], [5.2, 13.63, 22.17], [4.2, 12.11, 23.98], [4.68, 7.6, 24.37], [1.03, 13.07, 24.54], [1.28, 9.71, 24.75], [3.03, 14.36, 24.62], [6.3, 11.29, 24.78], [2.99, 5.4, 37.81], [4.67, 3.84, 36.25], [2.99, 5.4, 34.57], [4.67, 3.84, 32.95], [2.99, 5.38, 31.26], [4.68, 3.85, 29.67], [2.99, 5.4, 27.95], [4.65, 3.82, 26.51], [2.99, 2.3, 37.81], [4.67, 0.74, 36.25], [2.99, 2.3, 34.57], [4.67, 0.74, 32.95], [2.98, 2.3, 31.25], [4.67, 0.76, 29.71], [2.98, 2.3, 27.91], [4.66, 0.68, 26.58], [2.99, 14.7, 37.81], [4.67, 13.14, 36.25], [2.99, 14.69, 34.57], [4.67, 13.14, 32.95], [2.98, 14.7, 31.3], [4.66, 13.15, 29.78], [2.96, 14.69, 28.06], [4.64, 13.05, 26.77], [2.99, 11.6, 37.81], [4.67, 10.04, 36.25], [2.99, 11.59, 34.57], [4.67, 10.04, 32.95], [2.98, 11.6, 31.32], [4.67, 10.04, 29.8], [2.93, 11.58, 28.07], [4.6, 10.0, 26.81], [2.99, 8.5, 37.81], [4.67, 6.94, 36.25], [2.99, 8.49, 34.57], [4.67, 6.94, 32.95], [2.98, 8.48, 31.32], [4.67, 6.92, 29.72], [2.99, 8.48, 28.1], [4.72, 7.12, 26.51], [6.35, 5.4, 37.81], [1.3, 3.84, 36.25], [6.36, 5.4, 34.57], [1.3, 3.84, 32.95], [6.35, 5.38, 31.25], [1.3, 3.84, 29.69], [6.34, 5.41, 27.87], [1.31, 3.93, 26.52], [6.35, 2.3, 37.81], [1.3, 0.74, 36.25], [6.36, 2.3, 34.57], [1.3, 0.74, 32.95], [6.35, 2.3, 31.27], [1.29, 0.76, 29.72], [6.37, 2.3, 27.97], [1.35, 0.73, 26.62], [6.35, 14.7, 37.81], [1.3, 13.14, 36.25], [6.36, 14.69, 34.57], [1.3, 13.14, 32.95], [6.35, 14.7, 31.28], [1.3, 13.15, 29.77], [6.35, 14.7, 27.97], [1.22, 13.09, 26.69], [6.35, 11.6, 37.81], [1.3, 10.04, 36.25], [6.36, 11.59, 34.57], [1.3, 10.04, 32.95], [6.35, 11.6, 31.33], [1.3, 10.03, 29.81], [6.36, 11.58, 28.14], [1.35, 9.93, 26.74], [6.35, 8.5, 37.81], [1.3, 6.94, 36.25], [6.36, 8.49, 34.57], [1.3, 6.94, 32.95], [6.35, 8.48, 31.31], [1.31, 6.92, 29.74], [6.35, 8.49, 28.07], [1.31, 7.04, 26.67]], "largest_force_eV_per_A": 0.023}, "notes_on_the_results": {"warnings": ["La₃TaO₇'s bare levels, and so the dipole, are those of its partly filled plane, and may be far from a real surface's. So may the line-up, where the crystals hardly bond.", "The joined cell has rearranged, moving an atom of La in La₃TaO₇ by 1.9 Å, and another search could end elsewhere.", "Alone, the slab of La₃TaO₇ has rearranged, moving an atom of La by 2.3 Å, much as in the joined cell. Its bare levels are that slab's, and the work is measured against it."]}, "run_times": ["structure search with the learned potential PET-MAD and D3 (212 atoms): 500 s on 16 vCPUs (AMD EPYC).", "r²SCAN+rVV10 potentials and edges of a bulk crystal in our DFT code (22 atoms): 7 s on 16 vCPUs (AMD EPYC).", "HSE06 band edges of a bulk crystal in our DFT code (22 atoms): 7 s on 60 vCPUs (AMD EPYC).", "r²SCAN+rVV10 relaxation of a slab in our DFT code, 6 runs (80 to 212 atoms): 93 to 2,850 s each on 16 vCPUs (Intel Xeon).", "r²SCAN+rVV10 single point of a slab in our DFT code, 2 runs (212 atoms): 302 to 384 s each on 60 vCPUs (Intel Xeon).", "r²SCAN+rVV10 single point of a slab in our DFT code, 4 runs (80 to 132 atoms): 113 to 315 s each on 16 vCPUs (Intel Xeon).", "r²SCAN+rVV10 relaxation of a slab in our DFT code, 3 runs (212 atoms): 17,708 to 27,169 s each on 16 vCPUs (Intel Xeon).", "r²SCAN+rVV10 single point of a slab in our DFT code (212 atoms): 2,797 s on 60 vCPUs (Intel Xeon)."]}